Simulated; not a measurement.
{"material": "F-43m CdSe(110) on I-42d CuInS₂(110)", "family": "junctions of semiconductors and insulators", "design": {"substrate": "CuInS2", "film": "CdSe F-43m", "fit": 1}, "method": "One abrupt interface between two stoichiometric slabs in vacuum, at 0 K, with the film strained to the substrate. Indices are on the axes of each space group's standard setting. Each crystal was relaxed beforehand in r²SCAN+rVV10 in VASP. The learned potential PET-MAD ranked its faces and endings, and with D3 chose the arrangement, and but for magnetic metals and some other magnets set the film's thinning and inner displacements and each slab's far face, which DFT holds as they are. r²SCAN+rVV10 in our DFT code (PAW, 480 eV, dipole correction) relaxed up to 6 Å on each side of the interface, and the same atoms of each slab alone, for up to three pairs of endings. The values are those of the pair with the highest work of separation less the cost of its two cuts, which is the potential's less what the bare slabs gain in DFT. Band edges are those of the unstrained bulk crystals in HSE06, plus any spin–orbit shift from r²SCAN in VASP, lined up by the atoms' potentials in each slab's middle, and followed to the interface along any field there.", "check_against_measurements": {"summary": "The valence offsets were compared with published measurements on 103 pairs, whatever face was measured, and the conduction offsets on 40, many of them derived from measured gaps. They were 0.91 and 0.93 eV off (root mean square). Half of the valence offsets were within 0.38 eV, but 19 missed by over 1 eV, and the worst by 3.9 eV. Sorted afterwards, those with a face that is said to be made neutral by a partly filled plane, or with a warning of a field, did no better than predicting no change, and those with a gap of over 6 eV were about 1.2 eV off. The work and the dipole are unchecked. About a fifth of the library was added after this comparison: most of its magnets, ordered alloys and semimetals, every crystal of over 24 atoms, and those with Pr, Nd or a noble gas.", "properties": {"valence offset": {"bar": "missed, with a mean error in a change of 0.92 eV, against a bar of 0.35 and 1.76 for predicting no change", "least_change_taken_as_resolved": "0.95 eV"}, "conduction offset": {"bar": "missed, with a mean error in a change of 0.70 eV, against a bar of 0.35 and 1.42 for predicting no change", "least_change_taken_as_resolved": "0.95 eV"}}}, "known_limit": "Our DFT code often warns that a k-mesh, which is shifted off Γ, lacks the crystal's symmetry. For 107 bulk crystals with that warning, the HSE06 gaps were within 0.1 eV of VASP's. Its effect on the slabs is untested.", "warnings": ["Nothing tests how far the two crystals would react in time, or whether this interface could be grown. Other faces, endings or oxygen contents can give very different values."], "substrate": {"formula": "CuInS2", "space_group": "I-42d", "lattice_lengths_A": [5.497, 5.497, 11.102], "face": "(110)", "cells_in_the_ending": 1, "outer_planes_before_relaxing": "CuInS₂, CuInS₂ at 2.1 Å", "on_the_relaxed_bare_face": "each element's outermost atom lies at a depth of 0.0 Å for S, 0.7 Å for In and 0.8 Å for Cu", "hse06_gap_eV": 1.19, "r2scan_rvv10_gap_without_spin_orbit_coupling_eV": 0.36, "spin_orbit_coupling_included": true, "bare_ionisation_energy_eV": 5.83, "bare_electron_affinity_eV": 4.64}, "film": {"formula": "CdSe", "space_group": "F-43m", "lattice_lengths_A": [6.111, 6.111, 6.111], "face": "(110)", "cells_in_the_ending": 1, "outer_planes_before_relaxing": "CdSe, CdSe at 2.2 Å", "on_the_relaxed_bare_face": "each element's outermost atom lies at a depth of 0.0 Å for Se and 0.7 Å for Cd", "note": "The lattice lengths are the unstrained crystal's, and the bare levels the strained film's.", "hse06_gap_eV": 1.39, "r2scan_rvv10_gap_without_spin_orbit_coupling_eV": 1.01, "spin_orbit_coupling_included": true, "bare_ionisation_energy_eV": 6.18, "bare_electron_affinity_eV": 4.79}, "fit": "3 cells of CdSe(110) on 2 of CuInS₂(110), with [1-1-2] along [1-10], in 86.3 Å² and 162 atoms; the film is strained by +4.9% and +3.9% in the plane and −3.7% along its normal", "values": {"valence_offset_eV": -0.5, "conduction_offset_eV": -0.29, "work_of_separation_J_per_m2": 0.5, "shortest_distance_across_A": 2.62, "interface_dipole_eV": -0.14, "alignment": "staggered (type II), with the lower conduction edge in CdSe and the higher valence edge in CuInS₂"}, "standard_errors": {}, "definitions": {"valence_offset_eV": "The film's valence edge less the substrate's.", "conduction_offset_eV": "The film's conduction edge less the substrate's.", "work_of_separation_J_per_m2": "The energy to part the interface into two relaxed slabs, with the film still strained.", "shortest_distance_across_A": "The shortest distance between an atom of the substrate and one of the film.", "interface_dipole_eV": "How far joining raises the film's levels against the substrate's, from where a common vacuum level puts them."}, "search": ["the learned potential PET-MAD, with D3's dispersion, relaxed 32 placings, and has a work of separation of 0.53 J/m² for this one", "CuInS₂ ends, before relaxing and in one cell of its face, in CuInS₂, CuInS₂ at 2.1 Å", "CdSe ends, before relaxing and in one cell of its face, in CdSe, CdSe at 2.2 Å"], "other_endings": [], "bonding": "shortest distance across 2.62 Å (Se–In, the film's atom first); contacts within 1.17 times their covalent radii and 0.7 Å of both atoms' shortest: Se–In 2.3 per nm² at 2.62–2.65 Å, Cd–S 4.6 per nm² at 2.66–2.76 Å, Cd–Cu 1.2 per nm² at 2.87 Å", "structure": {"cell_A": [[4.459, 6.368, 0.0], [-9.094, 6.368, 0.0], [0.0, 0.0, 60.48]], "symbols": "S Cu In S S Cu In S S Cu In S S Cu In S S Cu In S S Cu In S S Cu In S S Cu In S S Cu In S S Cu In S S Cu In S S Cu In S S Cu In S S Cu In S S Cu In S S Cu In S S Cu In S S Cu In S S Cu In S S Cu In S S Cu In S S Cu In S S Cu In S S Cu In S Cd Se Cd Se Cd Se Cd Se Cd Se Cd Se Cd Se Cd Se Cd Se Cd Se Cd Se Cd Se Cd Se Cd Se Cd Se Cd Se Cd Se Cd Se Cd Se Cd Se Cd Se Cd Se Cd Se Cd Se Cd Se Cd Se Cd Se Cd Se Cd Se Cd Se Cd Se Cd Se Cd Se", "substrate_atoms": 96, "positions_from_the_learned_potential_A": [[-3.39, 7.21, 8.05], [-0.85, 2.98, 8.73], [1.35, 6.0, 8.66], [1.05, 3.77, 7.93], [-4.75, 10.28, 10.0], [2.06, 3.31, 9.91], [-2.25, 6.4, 10.08], [-6.77, 7.34, 10.22], [1.14, 4.06, 11.9], [-5.69, 6.37, 12.01], [-1.18, 3.18, 12.01], [-3.5, 7.07, 12.14], [-6.91, 7.07, 13.85], [0.0, 0.0, 13.96], [2.23, 3.18, 13.96], [-4.55, 10.44, 14.08], [-3.39, 7.26, 15.79], [-1.16, 3.18, 15.91], [-5.71, 6.37, 15.91], [1.03, 3.89, 16.02], [-4.68, 10.26, 17.74], [-6.86, 9.55, 17.85], [0.0, 0.0, 17.85], [-6.78, 7.26, 17.96], [1.16, 4.07, 19.68], [-5.71, 6.37, 19.79], [-1.16, 3.18, 19.79], [-3.52, 7.07, 19.91], [-6.91, 7.07, 21.62], [0.0, 0.0, 21.74], [-6.86, 9.55, 21.74], [-4.55, 10.44, 21.85], [-3.39, 7.26, 23.57], [-1.16, 3.18, 23.68], [-5.71, 6.37, 23.68], [1.03, 3.89, 23.79], [-4.59, 10.19, 25.53], [-6.76, 9.5, 25.57], [-4.62, 12.65, 25.59], [-6.76, 7.2, 25.77], [1.15, 4.06, 27.31], [-5.81, 6.29, 27.69], [-1.11, 3.19, 27.13], [-3.59, 7.1, 27.73], [-6.82, 6.98, 29.64], [-8.8, 6.49, 28.88], [1.91, 3.04, 29.46], [-5.07, 10.73, 29.19], [-1.08, 0.84, 8.05], [-3.17, 9.35, 8.73], [-5.43, 6.0, 8.66], [-1.27, 10.14, 7.93], [-2.43, 3.92, 10.0], [-4.72, 3.31, 9.91], [-9.03, 6.4, 10.08], [0.01, 7.34, 10.22], [-5.64, 4.06, 11.9], [1.09, 6.37, 12.01], [-3.5, 9.55, 12.01], [3.27, 7.07, 12.14], [-0.13, 7.07, 13.85], [-2.32, 6.37, 13.96], [-4.55, 3.18, 13.96], [-2.23, 4.07, 14.08], [-1.07, 0.89, 15.79], [-3.48, 9.55, 15.91], [1.07, 6.37, 15.91], [-1.29, 10.26, 16.02], [-2.36, 3.89, 17.74], [-0.09, 9.55, 17.85], [-2.32, 6.37, 17.85], [-0.0, 7.26, 17.96], [-5.62, 4.07, 19.68], [1.07, 6.37, 19.79], [-3.48, 9.55, 19.79], [3.26, 7.07, 19.91], [-0.13, 7.07, 21.62], [-2.32, 6.37, 21.74], [-0.09, 9.55, 21.74], [-2.23, 4.07, 21.85], [-1.07, 0.89, 23.57], [-3.48, 9.55, 23.68], [1.07, 6.37, 23.68], [-1.29, 10.26, 23.79], [-2.54, 3.99, 25.32], [-0.22, 9.56, 25.75], [-2.36, 6.44, 25.66], [-0.03, 7.26, 25.75], [-5.58, 4.0, 27.69], [0.89, 6.33, 27.68], [-3.47, 9.58, 27.74], [3.13, 7.14, 27.49], [0.08, 7.06, 29.69], [-1.83, 6.31, 28.84], [-4.23, 3.15, 29.7], [-1.95, 4.06, 29.22], [-1.06, 4.9, 51.88], [-3.32, 3.75, 52.55], [1.15, 8.52, 50.45], [3.42, 7.03, 50.35], [-1.08, 5.35, 48.24], [-3.33, 3.85, 48.31], [1.15, 8.57, 46.21], [3.41, 7.07, 46.21], [-1.08, 5.39, 44.13], [-3.33, 3.88, 44.13], [1.15, 8.57, 42.05], [3.41, 7.07, 42.05], [-1.08, 5.39, 39.97], [-3.33, 3.88, 39.97], [1.15, 8.57, 37.89], [3.41, 7.07, 37.89], [-1.09, 5.33, 35.87], [-3.34, 3.84, 35.78], [1.07, 8.51, 33.68], [3.41, 7.04, 33.55], [-1.19, 5.4, 31.53], [-3.74, 4.26, 32.02], [-5.58, 4.9, 51.88], [-3.38, 10.12, 52.55], [-3.37, 8.52, 50.45], [-1.1, 7.03, 50.35], [-5.59, 5.35, 48.24], [-3.39, 10.22, 48.31], [-3.37, 8.57, 46.21], [-1.1, 7.07, 46.21], [-5.6, 5.39, 44.13], [-3.39, 10.25, 44.13], [-3.37, 8.57, 42.05], [-1.1, 7.07, 42.05], [-5.6, 5.39, 39.97], [-3.39, 10.25, 39.97], [-3.37, 8.57, 37.89], [-1.1, 7.07, 37.89], [-5.57, 5.39, 35.82], [-3.39, 10.32, 35.87], [-3.18, 8.57, 33.9], [-1.08, 6.93, 33.72], [-6.09, 5.71, 31.91], [-3.09, 9.96, 31.72], [-5.64, 11.26, 51.88], [1.2, 3.75, 52.55], [1.21, 2.16, 50.45], [-5.62, 7.03, 50.35], [3.44, 5.35, 48.24], [1.19, 3.85, 48.31], [1.21, 2.21, 46.21], [-5.62, 7.07, 46.21], [3.44, 5.39, 44.13], [1.18, 3.88, 44.13], [1.21, 2.21, 42.05], [-5.62, 7.07, 42.05], [3.44, 5.39, 39.97], [1.18, 3.88, 39.97], [1.21, 2.21, 37.89], [-5.62, 7.07, 37.89], [3.42, 5.45, 35.76], [1.18, 3.91, 35.82], [1.14, 2.2, 33.78], [-5.62, 7.28, 33.9], [-5.3, 11.31, 31.92], [1.21, 4.01, 31.76]], "relaxed_positions_A": [[-3.39, 7.21, 8.05], [-0.85, 2.98, 8.73], [1.35, 6.0, 8.66], [1.05, 3.77, 7.93], [-4.75, 10.28, 10.0], [2.06, 3.31, 9.91], [-2.25, 6.4, 10.08], [-6.77, 7.34, 10.22], [1.14, 4.06, 11.9], [-5.69, 6.37, 12.01], [-1.18, 3.18, 12.01], [-3.5, 7.07, 12.14], [-6.91, 7.07, 13.85], [0.0, 0.0, 13.96], [2.23, 3.18, 13.96], [-4.55, 10.44, 14.08], [-3.39, 7.26, 15.79], [-1.16, 3.18, 15.91], [-5.71, 6.37, 15.91], [1.03, 3.89, 16.02], [-4.68, 10.26, 17.74], [-6.86, 9.55, 17.85], [0.0, 0.0, 17.85], [-6.78, 7.26, 17.96], [1.16, 4.07, 19.68], [-5.71, 6.37, 19.79], [-1.16, 3.18, 19.79], [-3.52, 7.07, 19.91], [-6.91, 7.07, 21.62], [0.0, 0.0, 21.74], [-6.86, 9.55, 21.74], [-4.55, 10.44, 21.85], [-3.39, 7.26, 23.57], [-1.16, 3.18, 23.68], [-5.71, 6.37, 23.68], [1.03, 3.89, 23.79], [-4.59, 10.18, 25.54], [-6.77, 9.51, 25.57], [-4.62, 12.64, 25.58], [-6.76, 7.2, 25.78], [1.16, 4.05, 27.32], [-5.78, 6.31, 27.69], [-1.11, 3.17, 27.12], [-3.57, 7.1, 27.75], [-6.82, 6.97, 29.65], [-8.8, 6.5, 28.88], [1.91, 3.03, 29.46], [-5.07, 10.72, 29.22], [-1.08, 0.84, 8.05], [-3.17, 9.35, 8.73], [-5.43, 6.0, 8.66], [-1.27, 10.14, 7.93], [-2.43, 3.92, 10.0], [-4.72, 3.31, 9.91], [-9.03, 6.4, 10.08], [0.01, 7.34, 10.22], [-5.64, 4.06, 11.9], [1.09, 6.37, 12.01], [-3.5, 9.55, 12.01], [3.27, 7.07, 12.14], [-0.13, 7.07, 13.85], [-2.32, 6.37, 13.96], [-4.55, 3.18, 13.96], [-2.23, 4.07, 14.08], [-1.07, 0.89, 15.79], [-3.48, 9.55, 15.91], [1.07, 6.37, 15.91], [-1.29, 10.26, 16.02], [-2.36, 3.89, 17.74], [-0.09, 9.55, 17.85], [-2.32, 6.37, 17.85], [-0.0, 7.26, 17.96], [-5.62, 4.07, 19.68], [1.07, 6.37, 19.79], [-3.48, 9.55, 19.79], [3.26, 7.07, 19.91], [-0.13, 7.07, 21.62], [-2.32, 6.37, 21.74], [-0.09, 9.55, 21.74], [-2.23, 4.07, 21.85], [-1.07, 0.89, 23.57], [-3.48, 9.55, 23.68], [1.07, 6.37, 23.68], [-1.29, 10.26, 23.79], [-2.54, 3.98, 25.34], [-0.22, 9.56, 25.74], [-2.37, 6.44, 25.66], [-0.03, 7.26, 25.76], [-5.57, 4.02, 27.7], [0.89, 6.33, 27.68], [-3.46, 9.59, 27.73], [3.13, 7.12, 27.5], [0.09, 7.05, 29.7], [-1.81, 6.3, 28.86], [-4.23, 3.15, 29.7], [-1.94, 4.05, 29.24], [-1.06, 4.89, 51.88], [-3.32, 3.74, 52.55], [1.15, 8.52, 50.45], [3.42, 7.02, 50.35], [-1.07, 5.35, 48.24], [-3.33, 3.84, 48.31], [1.15, 8.57, 46.21], [3.42, 7.06, 46.21], [-1.08, 5.38, 44.13], [-3.33, 3.88, 44.13], [1.15, 8.57, 42.05], [3.42, 7.06, 42.05], [-1.08, 5.38, 39.97], [-3.33, 3.88, 39.97], [1.15, 8.57, 37.89], [3.42, 7.06, 37.89], [-1.09, 5.33, 35.85], [-3.33, 3.83, 35.8], [1.06, 8.52, 33.67], [3.4, 7.04, 33.55], [-1.18, 5.4, 31.51], [-3.73, 4.27, 32.04], [-5.58, 4.89, 51.88], [-3.38, 10.11, 52.55], [-3.37, 8.52, 50.45], [-1.1, 7.02, 50.35], [-5.59, 5.35, 48.24], [-3.39, 10.21, 48.31], [-3.37, 8.57, 46.21], [-1.1, 7.06, 46.21], [-5.6, 5.38, 44.13], [-3.39, 10.25, 44.13], [-3.37, 8.57, 42.05], [-1.1, 7.06, 42.05], [-5.6, 5.38, 39.97], [-3.39, 10.25, 39.97], [-3.37, 8.57, 37.89], [-1.1, 7.06, 37.89], [-5.57, 5.37, 35.8], [-3.4, 10.32, 35.89], [-3.2, 8.55, 33.92], [-1.08, 6.93, 33.73], [-6.07, 5.73, 31.88], [-3.08, 9.96, 31.77], [-5.64, 11.26, 51.88], [1.2, 3.74, 52.55], [1.21, 2.15, 50.45], [-5.62, 7.02, 50.35], [3.44, 5.35, 48.24], [1.19, 3.84, 48.31], [1.21, 2.2, 46.21], [-5.62, 7.06, 46.21], [3.44, 5.38, 44.13], [1.19, 3.88, 44.13], [1.21, 2.2, 42.05], [-5.62, 7.06, 42.05], [3.44, 5.38, 39.97], [1.19, 3.88, 39.97], [1.21, 2.2, 37.89], [-5.62, 7.06, 37.89], [3.42, 5.45, 35.75], [1.19, 3.91, 35.83], [1.13, 2.21, 33.77], [-5.63, 7.28, 33.92], [-5.3, 11.31, 31.89], [1.21, 4.01, 31.78]], "largest_force_eV_per_A": 0.048}, "run_times": ["structure search with the learned potential PET-MAD and D3 (162 atoms): 211 s on 16 vCPUs (Intel Xeon).", "r²SCAN+rVV10 potentials and edges of a bulk crystal in our DFT code, 2 runs (2 to 8 atoms): 5 to 6 s each on 16 vCPUs (AMD EPYC, Intel Xeon).", "HSE06 band edges of a bulk crystal in our DFT code, 2 runs (2 to 8 atoms): 9 to 11 s each on 16 vCPUs (AMD EPYC, Intel Xeon).", "r²SCAN+rVV10 relaxation of a slab in our DFT code, 3 runs (66 to 162 atoms): 59 to 478 s each on 16 vCPUs (Intel Xeon).", "r²SCAN+rVV10 single point of a slab in our DFT code, 3 runs (66 to 162 atoms): 51 to 448 s each on 16 vCPUs (AMD EPYC)."]}